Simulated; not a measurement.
{"material": "P6₃/mmc BaNiO₃(11-20) on Fm-3m NaH(100)", "family": "junctions of semiconductors and insulators", "design": {"substrate": "NaH", "film": "BaNiO3", "fit": 1}, "method": "One abrupt interface between two stoichiometric slabs in vacuum, at 0 K, with the film strained to the substrate. Indices are on the axes of each space group's standard setting. Each crystal was relaxed beforehand in r²SCAN+rVV10 in VASP. The learned potential PET-MAD ranked its faces and endings, and with D3 chose the arrangement, and but for magnetic metals and some other magnets set the film's thinning and inner displacements and each slab's far face, which DFT holds as they are. r²SCAN+rVV10 in our DFT code (PAW, 480 eV, dipole correction) relaxed up to 6 Å on each side of the interface, and the same atoms of each slab alone, for up to three pairs of endings. The values are those of the pair with the highest work of separation less the cost of its two cuts, which is the potential's less what the bare slabs gain in DFT. Band edges are those of the unstrained bulk crystals in HSE06, plus any spin–orbit shift from r²SCAN in VASP, lined up by the atoms' potentials in each slab's middle, and followed to the interface along any field there.", "check_against_measurements": {"summary": "The valence offsets were compared with published measurements on 103 pairs, whatever face was measured, and the conduction offsets on 40, many of them derived from measured gaps. They were 0.91 and 0.93 eV off (root mean square). Half of the valence offsets were within 0.38 eV, but 19 missed by over 1 eV, and the worst by 3.9 eV. Sorted afterwards, those with a face that is said to be made neutral by a partly filled plane, or with a warning of a field, did no better than predicting no change, and those with a gap of over 6 eV were about 1.2 eV off. The work and the dipole are unchecked. About a fifth of the library was added after this comparison: most of its magnets, ordered alloys and semimetals, every crystal of over 24 atoms, and those with Pr, Nd or a noble gas.", "properties": {"valence offset": {"bar": "missed, with a mean error in a change of 0.92 eV, against a bar of 0.35 and 1.76 for predicting no change", "least_change_taken_as_resolved": "0.95 eV"}, "conduction offset": {"bar": "missed, with a mean error in a change of 0.70 eV, against a bar of 0.35 and 1.42 for predicting no change", "least_change_taken_as_resolved": "0.95 eV"}}}, "known_limit": "Our DFT code often warns that a k-mesh, which is shifted off Γ, lacks the crystal's symmetry. For 107 bulk crystals with that warning, the HSE06 gaps were within 0.1 eV of VASP's. Its effect on the slabs is untested.", "warnings": ["Nothing tests how far the two crystals would react in time, or whether this interface could be grown. Other faces, endings or oxygen contents can give very different values."], "caution": "Some of these results are doubtful; see the notes after them.", "substrate": {"formula": "NaH", "space_group": "Fm-3m", "lattice_lengths_A": [4.759, 4.759, 4.759], "face": "(100)", "cells_in_the_ending": 1, "outer_planes_before_relaxing": "NaH, NaH at 2.4 Å", "on_the_relaxed_bare_face": "each element's outermost atom lies at a depth of 0.0 Å for H and 0.0 Å for Na", "hse06_gap_eV": 4.9, "r2scan_rvv10_gap_without_spin_orbit_coupling_eV": 4.4, "spin_orbit_coupling_included": false, "bare_ionisation_energy_eV": 5.02, "bare_electron_affinity_eV": 0.13}, "film": {"formula": "BaNiO3", "space_group": "P6_3/mmc", "lattice_lengths_A": [5.616, 5.616, 4.764], "face": "(11-20)", "cells_in_the_ending": 1, "outer_planes_before_relaxing": "O₂, Ba₂Ni₂O₂ at 1.2 Å, O₂ at 2.5 Å, O₂ at 2.8 Å", "on_the_relaxed_bare_face": "each element's outermost atom lies at a depth of 0.0 Å for O, 1.2 Å for Ni and 1.2 Å for Ba", "note": "The lattice lengths are the unstrained crystal's, and the bare levels the strained film's.", "hse06_gap_eV": 3.2, "r2scan_rvv10_gap_without_spin_orbit_coupling_eV": 1.62, "spin_orbit_coupling_included": true, "bare_ionisation_energy_eV": 7.18, "bare_electron_affinity_eV": 3.98}, "fit": "1 cell of BaNiO₃(11-20) on 4 of NaH(100), with [0001] along [001], in 45.3 Å² and 144 atoms; the film is strained by −0.1% and −2.1% in the plane and +1.0% along its normal", "values": {"valence_offset_eV": -1.71, "conduction_offset_eV": -3.41, "work_of_separation_J_per_m2": 0.7, "shortest_distance_across_A": 2.32, "interface_dipole_eV": 0.45, "alignment": "staggered (type II), with the lower conduction edge in BaNiO₃ and the higher valence edge in NaH"}, "standard_errors": {}, "definitions": {"valence_offset_eV": "The film's valence edge less the substrate's.", "conduction_offset_eV": "The film's conduction edge less the substrate's.", "work_of_separation_J_per_m2": "The energy to part the interface into two relaxed slabs, with the film still strained.", "shortest_distance_across_A": "The shortest distance between an atom of the substrate and one of the film.", "interface_dipole_eV": "How far joining raises the film's levels against the substrate's, from where a common vacuum level puts them."}, "search": ["the learned potential PET-MAD, with D3's dispersion, relaxed 32 placings, and has a work of separation of 0.97 J/m² for this one", "NaH ends, before relaxing and in one cell of its face, in NaH, NaH at 2.4 Å", "BaNiO₃ ends, before relaxing and in one cell of its face, in O₂, Ba₂Ni₂O₂ at 1.2 Å, O₂ at 2.5 Å, O₂ at 2.8 Å"], "other_endings": [], "bonding": "shortest distance across 2.32 Å (O–Na, the film's atom first); contacts within 1.17 times their covalent radii and 0.7 Å of both atoms' shortest: O–Na 11.0 per nm² at 2.32–2.68 Å, Ba–H 2.2 per nm² at 2.85 Å, Ni–Na 2.2 per nm² at 3.02 Å", "structure": {"cell_A": [[3.365, 3.365, 0.0], [-6.73, 6.73, 0.0], [0.0, 0.0, 56.0]], "symbols": "Na H Na H Na H Na H Na H Na H Na H Na H Na H Na H Na H Na H Na H Na H Na H Na H Na H Na H Na H Na H Na H Na H Na H Na H Na H Na H Na H Na H Na H Na H Na H Na H O O Ba Ba Ni Ni O O O O O O Ba Ba Ni Ni O O O O O O Ba Ba Ni Ni O O O O O O Ba Ba Ni Ni O O O O O O Ba Ba Ni Ni O O O O O O Ba Ba Ni Ni O O O O O O Ba Ba Ni Ni O O O O O O Ba Ba Ni Ni O O O O", "substrate_atoms": 64, "positions_from_the_learned_potential_A": [[-1.68, 5.05, 7.48], [-3.37, 3.37, 7.46], [-3.36, 3.37, 9.85], [-1.68, 5.05, 9.86], [-1.68, 5.05, 12.22], [-3.37, 6.73, 12.22], [-3.37, 3.37, 14.6], [-1.68, 5.05, 14.6], [-1.68, 5.05, 16.98], [-0.0, 3.37, 16.98], [-3.37, 3.37, 19.36], [-1.68, 5.05, 19.36], [-1.71, 5.08, 21.71], [-3.35, 3.36, 21.81], [-3.31, 3.32, 24.21], [-1.54, 4.82, 25.43], [-5.05, 5.05, 7.48], [-3.37, 6.73, 7.46], [-3.36, 6.74, 9.85], [-5.04, 5.05, 9.86], [-1.68, 8.41, 12.22], [-3.37, 10.1, 12.22], [-3.37, 6.73, 14.6], [-1.68, 8.41, 14.6], [-1.68, 8.41, 16.98], [-0.0, 6.73, 16.98], [-3.37, 6.73, 19.36], [-1.68, 8.41, 19.36], [-5.08, 5.1, 21.98], [-3.31, 6.68, 21.6], [-3.6, 7.38, 25.06], [-1.56, 8.2, 24.28], [-5.05, 8.41, 7.48], [-0.0, 0.0, 7.46], [-6.72, 6.74, 9.85], [1.69, 1.69, 9.86], [1.68, 1.68, 12.22], [-0.0, 3.37, 12.22], [0.0, 0.0, 14.6], [1.68, 1.68, 14.6], [1.68, 1.68, 16.98], [-3.37, 6.73, 16.98], [0.0, 0.0, 19.36], [1.68, 1.68, 19.36], [-5.02, 8.37, 21.7], [3.35, 3.36, 21.62], [-0.03, 0.08, 24.44], [-5.09, 8.37, 23.75], [-1.68, 1.68, 7.48], [-0.0, 3.37, 7.46], [0.01, 3.37, 9.85], [-1.68, 1.69, 9.86], [-1.68, 1.68, 12.22], [-0.0, 6.73, 12.22], [0.0, 3.37, 14.6], [-1.68, 1.68, 14.6], [1.68, 5.05, 16.98], [3.37, 3.37, 16.98], [0.0, 3.37, 19.36], [1.68, 5.05, 19.36], [1.73, 4.99, 21.88], [-0.08, 3.43, 21.73], [0.23, 3.08, 24.53], [1.61, 5.06, 24.19], [-1.38, 6.06, 48.54], [-2.06, 3.38, 48.54], [-2.95, 7.66, 47.27], [-0.48, 1.79, 47.28], [-0.03, 6.4, 47.36], [-1.72, 4.72, 47.36], [-3.59, 4.91, 47.32], [0.16, 4.53, 47.32], [-2.04, 3.36, 46.06], [-1.39, 6.08, 46.06], [2.0, 2.71, 45.91], [-5.41, 6.75, 45.91], [0.22, 4.47, 44.52], [-3.65, 4.98, 44.52], [-3.39, 9.77, 44.63], [-5.07, 8.09, 44.63], [-0.2, 1.54, 44.62], [-3.21, 7.92, 44.62], [-5.42, 6.76, 43.38], [2.0, 2.7, 43.38], [-1.37, 6.07, 42.95], [-2.05, 3.39, 42.95], [-3.11, 7.81, 41.7], [-0.31, 1.64, 41.7], [-0.03, 6.41, 41.7], [-1.71, 4.73, 41.7], [-3.57, 4.89, 41.7], [0.15, 4.56, 41.7], [-2.05, 3.39, 40.44], [-1.37, 6.07, 40.44], [1.99, 2.7, 40.12], [-5.41, 6.75, 40.12], [0.25, 4.45, 38.86], [-3.67, 5.0, 38.86], [-3.39, 9.77, 38.86], [-5.08, 8.09, 38.86], [-0.2, 1.53, 38.86], [-3.22, 7.92, 38.86], [-5.41, 6.75, 37.61], [1.99, 2.7, 37.61], [-1.37, 6.07, 37.28], [-2.05, 3.39, 37.28], [-3.11, 7.81, 36.02], [-0.31, 1.64, 36.03], [-0.03, 6.41, 36.03], [-1.71, 4.73, 36.03], [-3.57, 4.89, 36.02], [0.15, 4.56, 36.03], [-2.05, 3.39, 34.77], [-1.37, 6.07, 34.77], [1.99, 2.7, 34.44], [-5.41, 6.75, 34.44], [0.25, 4.45, 33.19], [-3.67, 5.0, 33.19], [-3.39, 9.77, 33.19], [-5.08, 8.09, 33.19], [-0.2, 1.53, 33.19], [-3.22, 7.92, 33.19], [-5.41, 6.75, 31.94], [1.99, 2.7, 31.94], [-1.35, 6.09, 31.54], [-2.03, 3.41, 31.54], [-3.14, 7.81, 30.36], [-0.28, 1.63, 30.37], [-0.01, 6.43, 30.29], [-1.69, 4.75, 30.29], [-3.55, 4.93, 30.29], [0.17, 4.57, 30.31], [-2.02, 3.4, 29.02], [-1.35, 6.1, 29.02], [1.98, 2.7, 28.77], [-5.42, 6.73, 28.77], [0.4, 4.41, 27.64], [-3.81, 5.04, 27.6], [-3.41, 9.76, 27.5], [-5.1, 8.08, 27.49], [-0.23, 1.54, 27.5], [-3.22, 7.87, 27.48], [-5.42, 6.73, 26.29], [1.99, 2.68, 26.26]], "relaxed_positions_A": [[-1.68, 5.05, 7.48], [-3.37, 3.37, 7.46], [-3.36, 3.37, 9.85], [-1.68, 5.05, 9.86], [-1.68, 5.05, 12.22], [-3.37, 6.73, 12.22], [-3.37, 3.37, 14.6], [-1.68, 5.05, 14.6], [-1.68, 5.05, 16.98], [0.0, 3.37, 16.98], [-3.37, 3.37, 19.36], [-1.68, 5.05, 19.36], [-1.71, 5.09, 21.64], [-3.35, 3.36, 21.86], [-3.29, 3.36, 24.17], [-1.6, 4.77, 25.57], [-5.05, 5.05, 7.48], [-3.37, 6.73, 7.46], [-3.36, 6.74, 9.85], [-5.04, 5.05, 9.86], [-1.68, 8.41, 12.22], [-3.37, 10.1, 12.22], [-3.37, 6.73, 14.6], [-1.68, 8.41, 14.6], [-1.68, 8.41, 16.98], [0.0, 6.73, 16.98], [-3.37, 6.73, 19.36], [-1.68, 8.41, 19.36], [-5.07, 5.08, 21.93], [-3.31, 6.68, 21.72], [-3.62, 7.35, 24.96], [-1.52, 8.2, 24.42], [-5.05, 8.41, 7.48], [-0.0, 0.0, 7.46], [-6.72, 6.74, 9.85], [1.69, 1.69, 9.86], [1.68, 1.68, 12.22], [0.0, 3.37, 12.22], [0.0, 0.0, 14.6], [1.68, 1.68, 14.6], [1.68, 1.68, 16.98], [-3.37, 6.73, 16.98], [0.0, 0.0, 19.36], [1.68, 1.68, 19.36], [-5.0, 8.36, 21.7], [3.35, 3.36, 21.74], [-0.03, 0.1, 24.4], [-5.11, 8.41, 23.8], [-1.68, 1.68, 7.48], [-0.0, 3.37, 7.46], [0.01, 3.37, 9.85], [-1.68, 1.69, 9.86], [-1.68, 1.68, 12.22], [0.0, 6.73, 12.22], [0.0, 3.37, 14.6], [-1.68, 1.68, 14.6], [1.68, 5.05, 16.98], [3.37, 3.37, 16.98], [0.0, 3.37, 19.36], [1.68, 5.05, 19.36], [1.7, 5.01, 21.82], [-0.1, 3.44, 21.86], [0.15, 3.16, 24.32], [1.55, 5.07, 24.32], [-1.37, 6.06, 48.49], [-2.05, 3.38, 48.49], [-2.94, 7.65, 47.22], [-0.47, 1.79, 47.22], [-0.02, 6.4, 47.31], [-1.71, 4.72, 47.31], [-3.58, 4.91, 47.26], [0.17, 4.52, 47.27], [-2.03, 3.36, 46.0], [-1.38, 6.08, 46.01], [2.01, 2.7, 45.86], [-5.4, 6.75, 45.86], [0.23, 4.46, 44.46], [-3.64, 4.98, 44.47], [-3.38, 9.77, 44.58], [-5.06, 8.09, 44.58], [-0.19, 1.54, 44.56], [-3.2, 7.91, 44.57], [-5.41, 6.75, 43.33], [2.01, 2.7, 43.33], [-1.36, 6.06, 42.9], [-2.04, 3.38, 42.9], [-3.1, 7.81, 41.64], [-0.3, 1.64, 41.64], [-0.02, 6.4, 41.64], [-1.7, 4.72, 41.64], [-3.56, 4.89, 41.64], [0.16, 4.55, 41.65], [-2.04, 3.38, 40.39], [-1.36, 6.06, 40.39], [2.0, 2.7, 40.06], [-5.4, 6.75, 40.06], [0.26, 4.44, 38.81], [-3.66, 5.0, 38.81], [-3.38, 9.77, 38.81], [-5.07, 8.09, 38.81], [-0.19, 1.53, 38.81], [-3.21, 7.92, 38.81], [-5.4, 6.75, 37.56], [2.0, 2.7, 37.56], [-1.36, 6.06, 37.23], [-2.04, 3.38, 37.23], [-3.1, 7.81, 35.97], [-0.3, 1.64, 35.97], [-0.02, 6.4, 35.97], [-1.7, 4.72, 35.97], [-3.56, 4.89, 35.97], [0.16, 4.55, 35.98], [-2.04, 3.38, 34.72], [-1.36, 6.06, 34.72], [2.0, 2.7, 34.39], [-5.4, 6.75, 34.39], [0.26, 4.44, 33.14], [-3.66, 5.0, 33.14], [-3.38, 9.77, 33.14], [-5.07, 8.09, 33.14], [-0.19, 1.53, 33.14], [-3.21, 7.92, 33.14], [-5.4, 6.75, 31.88], [2.0, 2.7, 31.88], [-1.34, 6.08, 31.52], [-2.02, 3.41, 31.52], [-3.13, 7.82, 30.29], [-0.26, 1.63, 30.3], [0.0, 6.43, 30.27], [-1.68, 4.74, 30.27], [-3.54, 4.91, 30.27], [0.17, 4.57, 30.28], [-2.02, 3.4, 29.01], [-1.34, 6.09, 29.01], [1.99, 2.71, 28.77], [-5.39, 6.72, 28.77], [0.43, 4.44, 27.53], [-3.81, 5.02, 27.52], [-3.39, 9.76, 27.5], [-5.08, 8.08, 27.5], [-0.21, 1.53, 27.53], [-3.22, 7.88, 27.48], [-5.42, 6.74, 26.3], [2.01, 2.68, 26.28]], "largest_force_eV_per_A": 0.024}, "notes_on_the_results": {"warnings": ["Alone, the slab of BaNiO₃ has states deep in its gap, as a face that isn't fully reconstructed does. Its bare levels, the dipole and the work may therefore be far from a real surface's, and so may the line-up where the crystals hardly bond.", "The joined cell has rearranged, moving an atom of H in NaH by 1.5 Å, and another search could end elsewhere."]}, "run_times": ["structure search with the learned potential PET-MAD and D3 (144 atoms): 254 s on 16 vCPUs (AMD EPYC).", "r²SCAN+rVV10 potentials and edges of a bulk crystal in our DFT code, 2 runs (2 to 10 atoms): 5 s each on 16 vCPUs (AMD EPYC).", "HSE06 band edges of a bulk crystal in our DFT code, 2 runs (2 to 10 atoms): 4 to 9 s each on 16 vCPUs (AMD EPYC).", "r²SCAN+rVV10 relaxation of a slab in our DFT code, 3 runs (64 to 144 atoms): 22 to 233 s each on 16 vCPUs (AMD EPYC).", "r²SCAN+rVV10 single point of a slab in our DFT code, 3 runs (64 to 144 atoms): 18 to 158 s each on 16 vCPUs (AMD EPYC, Intel Xeon)."]}